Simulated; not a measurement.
{"material": "amorphous C₉₁Si₉ at 2.207 g/cm³", "nominal_atomic_percent": {"C": 91.0, "Si": 9.0}, "how_its_cells_were_made": "Learned potentials, and not DFT, cooled six melts of 100 to 160 atoms. What became of them is those potentials' outcome in so small a cell, and needn't hold for a real film.", "no_result": "Its thermal conductivity was to be calculated by the theory of Allen and Feldman, in r²SCAN+rVV10 by the DFT code. Our mean needs 3 amorphous cells with a value, and it had 0.", "notes_on_the_results": {"remarks": ["6 of the 6 melts ended with crystallites or stacked layers, and are left out."]}}